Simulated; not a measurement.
{"formula": "Rb2Si3B2O10", "space_group": "Fdd2", "property": "effective masses", "method": {"name": "r²SCAN without spin–orbit coupling or phonons, as the bare bands' conductivity masses, averaged over each edge's carriers at 300 K", "program": "The DFT code and BoltzTraP2 26.3.1", "known_error": "We have no test on bands as narrow as its holes', whose masses depend strongly on the functional, and whose real carriers often hop as small polarons, while in our tests the electrons' masses of 12 semiconductors were 8% off HSE06's."}, "notes": ["A carrier's mass is the harmonic mean over directions.", "The distance to the next band is the least at one k-point, among the states within 0.1 eV of the edge.", "A density-of-states mass gives the effective density of states at 300 K, and can lie under the conductivity mass where a band isn't parabolic.", "The remaining notes are on the crystal's structure and ground state.", "The gap in r²SCAN is typically 20 to 30% too narrow, by our tests."], "caution": "Some of these results are doubtful; see the notes after them.", "values": {"electron_mass_mₑ": 0.5, "electron_masses_by_direction_mₑ": {"along c": 0.48, "along b": 0.5, "along a": 0.52}, "electron_density_of_states_mass_mₑ": 0.49, "effective_density_of_conduction_states_at_300_K_per_cm3": 8.6e+18, "conduction_bottom_at": "Γ", "distance_to_the_next_conduction_band_eV": 1.56, "hole_mass_mₑ": 11, "hole_masses_by_direction_mₑ": {"along c": 8.1, "along b": 12, "along a": 17}, "hole_density_of_states_mass_mₑ": 6.9, "effective_density_of_valence_states_at_300_K_per_cm3": 4.5e+20, "valence_top_at": "Γ", "distance_to_the_next_valence_band_eV": 0.0}, "structure": {"cell": {"a": 16.408, "b": 17.732, "c": 6.085}, "sites": [["Rb", "16b", 0.0447, 0.196, 0], ["Si", "8a", 0, 0, 0.8996], ["Si", "16b", 0.0475, 0.086, 0.491], ["B", "16b", 0.0953, 0.4571, 0.7623], ["O", "16b", 0.0482, 0.417, 0.9297], ["O", "16b", 0.0571, 0.0531, 0.743], ["O", "16b", 0.0579, 0.4468, 0.5443], ["O", "16b", 0.0721, 0.1746, 0.4993], ["O", "16b", 0.104, 0.038, 0.322]], "relaxed_in": "r²SCAN", "starting_structure": "a guess, made by putting other elements into another crystal's structure, and relaxing or resizing it with learned potentials"}, "ground_state": {"method": "r²SCAN", "program": "dft", "energy_above_hull_meV_per_atom": 0, "magnetic_order": "none"}, "notes_on_the_results": {"notes": ["A check of the slopes at some points suggests that the interpolation makes the holes about 8% too heavy."]}, "run_times": {"this_property": ["r²SCAN single point with band energies, 5 runs (34 atoms, 24 k-points): from 20 s (bands at 37 k-points) to 2.2 min (bands at 320 k-points) on 16 vCPUs (Intel Xeon), summing to 6.3 min.", "BoltzTraP2, band interpolation and Boltzmann transport (34 atoms, 9 bands, 262 irreducible k-points): 4 s on 4 vCPUs (Intel Xeon).", "Together these used 1.7 vCPU-hours."]}}